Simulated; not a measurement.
{"material": "Fm-3m K₂SnCl₆(100) on Fm-3m PbSe(100)", "family": "junctions of semiconductors and insulators", "design": {"substrate": "PbSe", "film": "K2SnCl6", "fit": 1}, "method": "One abrupt interface between two stoichiometric slabs in vacuum, at 0 K, with the film strained to the substrate. Indices are on the axes of each space group's standard setting. Each crystal was relaxed beforehand in r²SCAN+rVV10 in VASP. The learned potential PET-MAD ranked its faces and endings, and with D3 chose the arrangement, and but for magnetic metals and some other magnets set the film's thinning and inner displacements and each slab's far face, which DFT holds as they are. r²SCAN+rVV10 in our DFT code (PAW, 480 eV, dipole correction) relaxed up to 6 Å on each side of the interface, and the same atoms of each slab alone, for up to three pairs of endings. The values are those of the pair with the highest work of separation less the cost of its two cuts, which is the potential's less what the bare slabs gain in DFT. Band edges are those of the unstrained bulk crystals in HSE06, plus any spin–orbit shift, lined up by the atoms' potentials in each slab's middle, and followed to the interface along any field there. The spin–orbit shifts of PbSe are HSE06's own, on that build. They're how far the whole zone's edges move, against the mean potential, when the coupling is turned on. The spin–orbit shifts of K₂SnCl₆ are from r²SCAN in VASP.", "check_against_measurements": {"summary": "The valence offsets were compared with published measurements on 103 pairs, whatever face was measured, and the conduction offsets on 40, many of them derived from measured gaps. They were 0.91 and 0.93 eV off (root mean square). Half of the valence offsets were within 0.38 eV, but 19 missed by over 1 eV, and the worst by 3.9 eV. Sorted afterwards, those with a face that is said to be made neutral by a partly filled plane, or with a warning of a field, did no better than predicting no change, and those with a gap of over 6 eV were about 1.2 eV off. The work and the dipole are unchecked. About a fifth of the library was added after this comparison: most of its magnets, ordered alloys and semimetals, every crystal of over 24 atoms, and those with Pr, Nd or a noble gas.", "properties": {"valence offset": {"bar": "missed, with a mean error in a change of 0.92 eV, against a bar of 0.35 and 1.76 for predicting no change", "least_change_taken_as_resolved": "0.95 eV"}, "conduction offset": {"bar": "missed, with a mean error in a change of 0.70 eV, against a bar of 0.35 and 1.42 for predicting no change", "least_change_taken_as_resolved": "0.95 eV"}}}, "known_limit": "Our DFT code often warns that a k-mesh, which is shifted off Γ, lacks the crystal's symmetry. For 107 bulk crystals with that warning, the HSE06 gaps were within 0.1 eV of VASP's. Its effect on the slabs is untested.", "warnings": ["Nothing tests how far the two crystals would react in time, or whether this interface could be grown. Other faces, endings or oxygen contents can give very different values."], "caution": "Some of these results are doubtful; see the notes after them.", "substrate": {"formula": "PbSe", "space_group": "Fm-3m", "lattice_lengths_A": [6.145, 6.145, 6.145], "face": "(100)", "cells_in_the_ending": 1, "outer_planes_before_relaxing": "PbSe, PbSe at 3.1 Å", "on_the_relaxed_bare_face": "each element's outermost atom lies at a depth of 0.0 Å for Se and 0.1 Å for Pb", "hse06_gap_eV": 0.15, "r2scan_rvv10_gap_without_spin_orbit_coupling_eV": 0.57, "spin_orbit_coupling_included": true, "bare_ionisation_energy_eV": 4.53, "bare_electron_affinity_eV": 4.37}, "film": {"formula": "K2SnCl6", "space_group": "Fm-3m", "lattice_lengths_A": [9.881, 9.881, 9.881], "face": "(100)", "cells_in_the_ending": 1, "outer_planes_before_relaxing": "KCl, SnCl₄ at 2.5 Å (the cut goes through a plane of K₂Cl₂, and leaves it partly filled, with KCl)", "on_the_relaxed_bare_face": "each element's outermost atom lies at a depth of 0.0 Å for Cl, 0.6 Å for K and 2.5 Å for Sn", "note": "The lattice lengths are the unstrained crystal's, and the bare levels the strained film's.", "hse06_gap_eV": 3.7, "r2scan_rvv10_gap_without_spin_orbit_coupling_eV": 2.86, "spin_orbit_coupling_included": true, "bare_ionisation_energy_eV": 6.9, "bare_electron_affinity_eV": 3.2}, "fit": "2 cells of K₂SnCl₆(100) on 5 of PbSe(100), with [010] along [01-3], in 94.4 Å² and 152 atoms; the film is strained by −1.7% and −1.7% in the plane and +1.7% along its normal", "values": {"valence_offset_eV": -2.71, "conduction_offset_eV": 0.84, "work_of_separation_J_per_m2": 0.18, "shortest_distance_across_A": 3.36, "interface_dipole_eV": -0.33, "alignment": "straddling (type I), with the lower conduction edge in PbSe and the higher valence edge in PbSe"}, "standard_errors": {}, "definitions": {"valence_offset_eV": "The film's valence edge less the substrate's.", "conduction_offset_eV": "The film's conduction edge less the substrate's.", "work_of_separation_J_per_m2": "The energy to part the interface into two relaxed slabs, with the film still strained.", "shortest_distance_across_A": "The shortest distance between an atom of the substrate and one of the film.", "interface_dipole_eV": "How far joining raises the film's levels against the substrate's, from where a common vacuum level puts them."}, "search": ["the learned potential PET-MAD, with D3's dispersion, relaxed 32 placings, and has a work of separation of 0.20 J/m² for this one", "PbSe ends, before relaxing and in one cell of its face, in PbSe, PbSe at 3.1 Å", "K₂SnCl₆ ends, before relaxing and in one cell of its face, in KCl, SnCl₄ at 2.5 Å (the cut goes through a plane of K₂Cl₂, and leaves it partly filled, with KCl)"], "other_endings": [], "bonding": "shortest distance across 3.36 Å (Cl–Pb, the film's atom first); contacts within 1.17 times their covalent radii and 0.7 Å of both atoms' shortest: K–Se 2.1 per nm² at 3.49–3.68 Å, K–Pb 2.1 per nm² at 3.86–3.87 Å", "structure": {"cell_A": [[4.345, 8.69, 0.0], [-8.69, 4.345, 0.0], [0.0, 0.0, 57.6]], "symbols": "Pb Se Pb Se Pb Se Pb Se Pb Se Pb Se Pb Se Pb Se Pb Se Pb Se Pb Se Pb Se Pb Se Pb Se Pb Se Pb Se Pb Se Pb Se Pb Se Pb Se Pb Se Pb Se Pb Se Pb Se Pb Se Pb Se Pb Se Pb Se Pb Se Pb Se Pb Se Pb Se Pb Se Pb Se Pb Se Pb Se Pb Se Pb Se Pb Se Pb Se K Cl Sn Cl Cl Cl Cl Cl K K Cl Sn Cl Cl Cl Cl Cl K K Cl Sn Cl Cl Cl Cl Cl K K Cl Sn Cl Cl Cl Cl Cl K K Cl Sn Cl Cl Cl Cl Cl K K Cl Sn Cl Cl Cl Cl Cl K K Cl Sn Cl Cl Cl Cl Cl K K Cl Sn Cl Cl Cl Cl Cl K", "substrate_atoms": 80, "positions_from_the_learned_potential_A": [[-2.18, 6.52, 6.66], [-4.35, 4.34, 6.64], [-4.35, 4.34, 9.53], [-2.18, 6.51, 9.54], [-2.17, 6.52, 12.74], [-4.35, 4.35, 12.74], [-4.35, 4.35, 15.82], [-2.17, 6.52, 15.82], [-2.17, 6.52, 18.89], [-4.35, 4.35, 18.89], [-4.35, 4.35, 21.96], [-2.17, 6.52, 21.96], [-2.19, 6.52, 25.14], [-4.35, 4.36, 25.23], [-4.39, 4.35, 28.18], [-2.21, 6.55, 28.0], [-2.18, 10.86, 6.66], [-4.35, 8.68, 6.64], [-4.35, 8.69, 9.53], [-2.18, 10.86, 9.54], [-2.17, 10.86, 12.74], [-4.35, 8.69, 12.74], [-4.35, 8.69, 15.82], [-2.17, 10.86, 15.82], [-2.17, 10.86, 18.89], [-4.35, 8.69, 18.89], [-4.35, 8.69, 21.96], [-2.17, 10.86, 21.96], [-2.15, 10.88, 25.17], [-4.34, 8.7, 25.12], [-4.32, 8.66, 28.0], [-2.15, 10.83, 28.06], [-6.52, 6.52, 6.66], [-4.35, 13.03, 6.64], [4.34, 8.69, 9.53], [-6.52, 6.51, 9.54], [-6.52, 6.52, 12.74], [0.0, 0.0, 12.74], [0.0, 0.0, 15.82], [-6.52, 6.52, 15.82], [-6.52, 6.52, 18.89], [0.0, 0.0, 18.89], [0.0, 0.0, 21.96], [-6.52, 6.52, 21.96], [-6.54, 6.52, 25.18], [-8.68, 4.36, 25.2], [-8.6, 4.32, 28.17], [-6.54, 6.59, 28.08], [2.17, 6.52, 6.66], [-0.0, 4.34, 6.64], [-0.0, 4.34, 9.53], [2.17, 6.51, 9.54], [2.17, 6.52, 12.74], [0.0, 4.35, 12.74], [0.0, 4.35, 15.82], [2.17, 6.52, 15.82], [2.17, 6.52, 18.89], [0.0, 4.35, 18.89], [0.0, 4.35, 21.96], [2.17, 6.52, 21.96], [2.2, 6.54, 25.13], [-0.0, 4.36, 25.1], [-0.06, 4.44, 28.01], [2.23, 6.52, 27.99], [-2.18, 2.17, 6.66], [-0.0, 8.68, 6.64], [-0.0, 8.69, 9.53], [-2.18, 2.17, 9.54], [-2.17, 2.17, 12.74], [0.0, 8.69, 12.74], [0.0, 8.69, 15.82], [-2.17, 2.17, 15.82], [-2.17, 2.17, 18.89], [0.0, 8.69, 18.89], [0.0, 8.69, 21.96], [-2.17, 2.17, 21.96], [-2.17, 2.18, 25.25], [0.01, 8.69, 25.18], [0.12, 8.56, 28.06], [-2.17, 2.2, 28.14], [2.98, 7.52, 50.41], [-2.45, 2.09, 50.96], [-2.45, 2.09, 48.5], [-1.37, 4.26, 48.46], [0.81, 8.6, 48.45], [-0.28, 1.0, 48.46], [-4.62, 3.18, 48.46], [-2.45, 2.1, 46.05], [0.81, 3.17, 45.96], [2.98, 7.52, 45.89], [-6.8, 4.26, 45.88], [-6.8, 4.26, 43.43], [0.79, 8.61, 43.43], [-1.35, 4.26, 43.43], [-4.62, 3.2, 43.43], [-0.28, 0.99, 43.43], [-6.8, 4.27, 40.98], [2.98, 7.52, 40.92], [-1.37, 9.7, 40.92], [-2.45, 2.09, 40.86], [-2.45, 2.09, 38.41], [-1.38, 4.27, 38.4], [0.82, 8.6, 38.41], [-0.27, 1.02, 38.41], [-4.63, 3.16, 38.41], [-2.46, 2.07, 35.94], [0.78, 3.19, 36.01], [2.92, 7.53, 35.94], [-6.86, 4.21, 35.87], [-6.81, 4.25, 33.45], [0.76, 8.6, 33.06], [-1.32, 4.23, 33.37], [-4.62, 3.21, 33.41], [-0.29, 0.96, 33.35], [0.06, 6.08, 30.76], [0.99, 3.15, 31.52], [-3.54, 5.35, 50.41], [-4.62, 8.6, 50.96], [-4.63, 8.61, 48.5], [-3.54, 10.78, 48.46], [-5.7, 6.43, 48.45], [-2.45, 7.52, 48.46], [1.89, 5.35, 48.46], [-4.62, 8.61, 46.05], [-1.36, 9.69, 45.96], [-3.53, 5.35, 45.89], [-0.28, 6.44, 45.88], [-0.28, 6.44, 43.43], [-5.73, 6.44, 43.43], [-3.52, 10.78, 43.43], [1.9, 5.37, 43.43], [-2.46, 7.51, 43.43], [-0.28, 6.44, 40.98], [-3.54, 5.35, 40.92], [0.81, 3.18, 40.92], [-4.63, 8.61, 40.86], [-4.63, 8.61, 38.41], [-3.56, 10.79, 38.4], [-5.69, 6.43, 38.41], [-2.45, 7.54, 38.41], [1.89, 5.33, 38.41], [-4.57, 8.6, 35.95], [-1.4, 9.77, 36.02], [-3.56, 5.36, 35.95], [-0.54, 6.69, 35.65], [-0.31, 6.42, 33.23], [-5.72, 6.42, 33.55], [-3.51, 10.75, 33.37], [1.87, 5.38, 33.6], [-2.47, 7.41, 32.77], [-6.72, 4.34, 30.92], [-1.42, 9.91, 31.32]], "relaxed_positions_A": [[-2.18, 6.52, 6.66], [-4.35, 4.34, 6.64], [-4.35, 4.34, 9.53], [-2.18, 6.51, 9.54], [-2.17, 6.52, 12.74], [-4.35, 4.35, 12.74], [-4.35, 4.35, 15.82], [-2.17, 6.52, 15.82], [-2.17, 6.52, 18.89], [-4.35, 4.35, 18.89], [-4.35, 4.35, 21.96], [-2.17, 6.52, 21.96], [-2.19, 6.51, 25.11], [-4.36, 4.35, 25.17], [-4.37, 4.36, 28.12], [-2.21, 6.54, 28.01], [-2.18, 10.86, 6.66], [-4.35, 8.68, 6.64], [-4.35, 8.69, 9.53], [-2.18, 10.86, 9.54], [-2.17, 10.86, 12.74], [-4.35, 8.69, 12.74], [-4.35, 8.69, 15.82], [-2.17, 10.86, 15.82], [-2.17, 10.86, 18.89], [-4.35, 8.69, 18.89], [-4.35, 8.69, 21.96], [-2.17, 10.86, 21.96], [-2.15, 10.87, 25.14], [-4.35, 8.7, 25.09], [-4.35, 8.68, 27.97], [-2.15, 10.83, 28.07], [-6.52, 6.52, 6.66], [-4.35, 13.03, 6.64], [4.34, 8.69, 9.53], [-6.52, 6.51, 9.54], [-6.52, 6.52, 12.74], [0.0, 0.0, 12.74], [0.0, 0.0, 15.82], [-6.52, 6.52, 15.82], [-6.52, 6.52, 18.89], [0.0, 0.0, 18.89], [0.0, 0.0, 21.96], [-6.52, 6.52, 21.96], [-6.53, 6.52, 25.14], [-8.68, 4.36, 25.14], [-8.64, 4.32, 28.09], [-6.55, 6.57, 28.09], [2.17, 6.52, 6.66], [-0.0, 4.34, 6.64], [-0.0, 4.34, 9.53], [2.17, 6.51, 9.54], [2.17, 6.52, 12.74], [0.0, 4.35, 12.74], [0.0, 4.35, 15.82], [2.17, 6.52, 15.82], [2.17, 6.52, 18.89], [0.0, 4.35, 18.89], [0.0, 4.35, 21.96], [2.17, 6.52, 21.96], [2.2, 6.53, 25.1], [-0.01, 4.36, 25.08], [-0.06, 4.43, 27.97], [2.21, 6.52, 28.01], [-2.18, 2.17, 6.66], [-0.0, 8.68, 6.64], [-0.0, 8.69, 9.53], [-2.18, 2.17, 9.54], [-2.17, 2.17, 12.74], [0.0, 8.69, 12.74], [0.0, 8.69, 15.82], [-2.17, 2.17, 15.82], [-2.17, 2.17, 18.89], [0.0, 8.69, 18.89], [0.0, 8.69, 21.96], [-2.17, 2.17, 21.96], [-2.17, 2.18, 25.18], [0.01, 8.69, 25.11], [0.09, 8.6, 27.99], [-2.18, 2.18, 28.13], [2.99, 7.51, 50.43], [-2.44, 2.07, 50.98], [-2.45, 2.07, 48.52], [-1.36, 4.25, 48.48], [0.82, 8.59, 48.46], [-0.27, 0.99, 48.47], [-4.62, 3.16, 48.47], [-2.44, 2.08, 46.06], [0.82, 3.16, 45.98], [2.99, 7.5, 45.9], [-6.79, 4.25, 45.89], [-6.79, 4.25, 43.45], [0.8, 8.6, 43.45], [-1.34, 4.24, 43.45], [-4.61, 3.18, 43.45], [-0.28, 0.97, 43.45], [-6.79, 4.25, 41.0], [2.98, 7.51, 40.94], [-1.36, 9.68, 40.93], [-2.45, 2.08, 40.87], [-2.45, 2.08, 38.42], [-1.38, 4.25, 38.42], [0.83, 8.59, 38.42], [-0.27, 1.01, 38.42], [-4.62, 3.14, 38.42], [-2.45, 2.06, 35.97], [0.78, 3.18, 35.96], [2.93, 7.52, 35.88], [-6.88, 4.2, 35.88], [-6.81, 4.25, 33.45], [0.76, 8.6, 33.24], [-1.33, 4.22, 33.37], [-4.63, 3.19, 33.48], [-0.29, 0.98, 33.39], [0.04, 6.19, 30.84], [0.99, 3.13, 31.46], [-3.53, 5.33, 50.43], [-4.62, 8.59, 50.98], [-4.62, 8.59, 48.52], [-3.54, 10.77, 48.48], [-5.7, 6.42, 48.46], [-2.45, 7.51, 48.47], [1.9, 5.33, 48.47], [-4.62, 8.6, 46.06], [-1.36, 9.68, 45.98], [-3.53, 5.33, 45.9], [-0.27, 6.42, 45.89], [-0.27, 6.42, 43.45], [-5.72, 6.43, 43.45], [-3.51, 10.76, 43.45], [1.9, 5.35, 43.45], [-2.45, 7.49, 43.45], [-0.28, 6.42, 41.0], [-3.53, 5.33, 40.94], [0.81, 3.16, 40.93], [-4.62, 8.6, 40.87], [-4.62, 8.59, 38.42], [-3.55, 10.77, 38.42], [-5.69, 6.42, 38.42], [-2.44, 7.53, 38.42], [1.89, 5.32, 38.42], [-4.56, 8.59, 35.98], [-1.38, 9.73, 35.96], [-3.55, 5.33, 35.89], [-0.52, 6.59, 35.72], [-0.3, 6.41, 33.27], [-5.73, 6.43, 33.57], [-3.52, 10.76, 33.38], [1.87, 5.35, 33.63], [-2.47, 7.44, 32.94], [-6.71, 4.33, 30.97], [-1.37, 9.89, 31.34]], "largest_force_eV_per_A": 0.063}, "notes_on_the_results": {"warnings": ["Spin–orbit coupling may close or invert PbSe's gap, so its edges may be out by a few tenths of an eV.", "K₂SnCl₆'s bare levels, and so the dipole, are those of its partly filled plane, and may be far from a real surface's. So may the line-up, where the crystals hardly bond.", "The comparison with measurements had no search of the whole zone, and took every spin–orbit shift from r²SCAN, so it doesn't test how the edges of PbSe are found here."]}, "run_times": ["structure search with the learned potential PET-MAD and D3 (152 atoms): 457 s on 16 vCPUs (AMD EPYC).", "r²SCAN+rVV10 potentials and edges of a bulk crystal in our DFT code, 2 runs (2 to 9 atoms): 4 to 5 s each on 16 vCPUs (AMD EPYC).", "HSE06 band edges of a bulk crystal in our DFT code, 2 runs (2 to 9 atoms): 6 to 8 s each on 16 vCPUs (AMD EPYC).", "r²SCAN+rVV10 relaxation of a slab in our DFT code, 3 runs (72 to 152 atoms): 41 to 932 s each on 16 vCPUs (AMD EPYC, Intel Xeon).", "r²SCAN+rVV10 single point of a slab in our DFT code, 3 runs (72 to 152 atoms): 24 to 99 s each on 16 vCPUs (AMD EPYC, Intel Xeon).", "HSE06 band edges of PbSe, at listed points and over the zone, in our DFT code (2 atoms): 9 s on 16 vCPUs (Intel Xeon).", "HSE06 band edges of PbSe over the zone, without and with spin–orbit coupling, each started from r²SCAN, in our DFT code (2 atoms): 41 s on 16 vCPUs (Intel Xeon).", "HSE06 band edges of K₂SnCl₆, at listed points and over the zone, in our DFT code (9 atoms): 10 s on 16 vCPUs (AMD EPYC)."]}